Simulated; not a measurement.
{"series": "The 180° wall on (010), with the tetragonal pattern kept and the polar layers in register, moving so that each oxygen stays within its own tetrahedron of cations, in ZrO₂, on its own relaxed lattice, with a defect at (0, 0, 0) of the non-polar parent's cell, in a supercell of 264 sites", "what_changes": "the defect", "about": "These values are gathered from the members' own records, and the series may have further members that aren't given here. A pair of members is compared in the methods that have both. The methods disagree on it if two put it in opposite orders, each by more than any stated margin, and it's otherwise too close to tell if one is within that margin. Signs are counted likewise. A percentage is null where the mean size is within the margin. Agreement between methods doesn't show that they're right.", "quantities": [{"quantity": "the defect's binding energy to the wall, in eV", "methods_and_checks": ["Plane-wave PAW DFT at 0 K in the DFT code. The structures are r²SCAN+rVV10's, and the other methods are single points on those, scaled to their own lattices. No measured binding energy was found. In cells of 1.5 to 2.25 times the area, those of 54 cases in wurtzites changed on average by 7% of their mean size (one more took another form), three in PbTiO₃ by 27% and nine in HfO₂ by 23%."], "members": [{"member": "Al in place of Zr, with a charge of −1", "note": "At 2 of its places the flat wall was no minimum, and all or part of it moved with no barrier.", "r²SCAN+rVV10": 0.431, "r²SCAN": 0.433, "PBEsol": 0.38, "LDA": 0.397}, {"member": "Ce in place of Zr, neutral", "r²SCAN+rVV10": 0.266, "r²SCAN": 0.246, "PBEsol": 0.281, "LDA": 0.323}, {"member": "Gd in place of Zr, with a charge of −1", "note": "At 1 of its places the flat wall was no minimum, and all or part of it moved with no barrier.", "r²SCAN+rVV10": 0.177, "r²SCAN": 0.161, "PBEsol": 0.187, "LDA": 0.236}, {"member": "Ge in place of Zr, neutral", "note": "At 2 of its places the flat wall was no minimum, and all or part of it moved with no barrier.", "r²SCAN+rVV10": 0.685, "r²SCAN": 0.668, "PBEsol": 0.607, "LDA": 0.639}, {"member": "Hf in place of Zr, neutral", "r²SCAN+rVV10": 0.003, "r²SCAN": 0.001, "PBEsol": 0.001, "LDA": 0.004}, {"member": "La in place of Zr, with a charge of −1", "note": "At 1 of its places the flat wall was no minimum, and all or part of it moved with no barrier.", "r²SCAN+rVV10": 0.21, "r²SCAN": 0.205, "PBEsol": 0.242, "LDA": 0.279}, {"member": "Sc in place of Zr, with a charge of −1", "note": "At 1 of its places the flat wall was no minimum, and all or part of it moved with no barrier.", "r²SCAN+rVV10": -0.002, "r²SCAN": 0.0, "PBEsol": -0.001, "LDA": 0.005}, {"member": "Si in place of Zr, neutral", "note": "Deep in A the defect shifted 1 of the rows beside it by over a third of a reversal. Deep in B the defect shifted 1 of the rows beside it by over a third of a reversal. At 2 of its places the flat wall was no minimum, and all or part of it moved with no barrier. At its lowest place the wall is partway through a step. Holding it there costs more for a larger area, so the binding depends on the defects' spacing.", "r²SCAN+rVV10": 0.871, "r²SCAN": 0.819, "PBEsol": 0.83, "LDA": 0.846}, {"member": "Sr in place of Zr, with a charge of −2", "note": "The potential steps by 0.03 V at the wall, and the periodic cell distorts that, which can move this charged defect's energies by about 0.03 eV. From 1 of its places all or part of the flat wall leant or moved, as it relaxed or in the search for lower forms.", "r²SCAN+rVV10": 0.183, "r²SCAN": 0.178, "PBEsol": 0.206, "LDA": 0.269}, {"member": "Ti in place of Zr, neutral", "r²SCAN+rVV10": 0.165, "r²SCAN": 0.189, "PBEsol": 0.135, "LDA": 0.092}, {"member": "Y in place of Zr, with a charge of −1", "r²SCAN+rVV10": 0.149, "r²SCAN": 0.132, "PBEsol": 0.158, "LDA": 0.207}], "agreement": {"margin": 0.02, "all methods": {"on_each_member's_sign": {"agree": 9, "disagree": 0, "too_close_to_tell": 2}, "on_each_pair's_order": {"agree": 46, "disagree": 2, "too_close_to_tell": 7}}, "r²SCAN against r²SCAN+rVV10": {"on_each_member's_sign": {"agree": 9, "disagree": 0, "too_close_to_tell": 2}, "on_each_pair's_order": {"agree": 49, "disagree": 0, "too_close_to_tell": 6}, "mean_difference": -0.00964, "mean_absolute_difference_as_percent_of_the_mean_size": 5.2, "mean_absolute_difference_in_changes_between_members_as_percent_of_their_mean_size": 6.9}, "PBEsol against r²SCAN+rVV10": {"on_each_member's_sign": {"agree": 9, "disagree": 0, "too_close_to_tell": 2}, "on_each_pair's_order": {"agree": 50, "disagree": 0, "too_close_to_tell": 5}, "mean_difference": -0.0102, "mean_absolute_difference_as_percent_of_the_mean_size": 9.3, "mean_absolute_difference_in_changes_between_members_as_percent_of_their_mean_size": 13.5}, "LDA against r²SCAN+rVV10": {"on_each_member's_sign": {"agree": 9, "disagree": 0, "too_close_to_tell": 2}, "on_each_pair's_order": {"agree": 49, "disagree": 0, "too_close_to_tell": 6}, "mean_difference": 0.0145, "mean_absolute_difference_as_percent_of_the_mean_size": 16.4, "mean_absolute_difference_in_changes_between_members_as_percent_of_their_mean_size": 21.5}}}, {"quantity": "the barrier of the step through the defect, as the mean of its two directions, less the clean wall's, in eV"}, {"quantity": "the highest climb to pass the defect, in the harder direction, less the clean wall's barrier, in eV"}]}